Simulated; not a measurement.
{"series": "On β-ZrF₄(100), one Zr atom takes one N₂H₄ after another", "what_changes": "their number", "about": "These values are gathered from the members' own records, and the series may have further members that aren't given here. A pair of members is compared in the methods that have both. The methods disagree on it if two put it in opposite orders, each by more than any stated margin, and it's otherwise too close to tell if one is within that margin. Signs are counted likewise. A percentage is null where the mean size is within the margin. Agreement between methods doesn't show that they're right.", "quantities": [{"quantity": "the energy to take up the last ligand, in eV", "methods_and_checks": ["A model of a step in thermal atomic layer etching. Materials and reagents are varied systematically, so this pair needn't be a known or workable etch. Each value is the energy of its equation's right side less the left, so a large positive one is a very unfavourable step. What isn't in square brackets is a gas. Each gas is the one written molecule, though some would condense or form dimers, as those of Al and Ga do strongly. Plane-wave PAW DFT, with no zero-point terms. Learned potentials proposed the structures, r²SCAN+rVV10 converged them, and any other method is a single point on those. RPBE has no dispersion term, so can put a state that dispersion binds, as it does a large adsorbed molecule, far too high. This sort of step hasn't been checked against measurements on surfaces. With two or more ligands on the atom, one search alone can miss a far lower form. "], "members": [{"member": "1", "note": "[surface] + N₂H₄ → [Zr with 1 N₂H₄].", "r²SCAN+rVV10": -1.98, "HSE06-D3(BJ)": -1.77, "rev-vdW-DF2": -1.72, "RPBE": -0.76, "ωB97M-V": -1.94}, {"member": "2", "note": "[Zr with 1 N₂H₄] + N₂H₄ → [Zr with 2 N₂H₄].", "r²SCAN+rVV10": -1.55, "HSE06-D3(BJ)": -1.28, "rev-vdW-DF2": -1.25, "ωB97M-V": -1.51}]}, {"quantity": "the energy for the atom to leave with its ligands, in eV", "methods_and_checks": ["A model of a step in thermal atomic layer etching. Materials and reagents are varied systematically, so this pair needn't be a known or workable etch. Each value is the energy of its equation's right side less the left, so a large positive one is a very unfavourable step. What isn't in square brackets is a gas. Each gas is the one written molecule, though some would condense or form dimers, as those of Al and Ga do strongly. Plane-wave PAW DFT, with no zero-point terms. Learned potentials proposed the structures, r²SCAN+rVV10 converged them, and any other method is a single point on those. RPBE has no dispersion term, so can put a state that dispersion binds, as it does a large adsorbed molecule, far too high. This sort of step hasn't been checked against measurements on surfaces. With two or more ligands on the atom, one search alone can miss a far lower form. "], "members": [{"member": "1", "note": "[Zr with 1 N₂H₄] → [vacancy] + ZrF₄(N₂H₄).", "r²SCAN+rVV10": 4.32, "HSE06-D3(BJ)": 3.84, "rev-vdW-DF2": 3.31, "RPBE": 0.76, "ωB97M-V": 4.34}, {"member": "2", "note": "[Zr with 2 N₂H₄] → [vacancy] + ZrF₄(N₂H₄)₂.", "r²SCAN+rVV10": 4.74, "HSE06-D3(BJ)": 4.09, "rev-vdW-DF2": 3.57, "ωB97M-V": 4.74}]}, {"quantity": "the energy of the whole removal from this site, in eV", "methods_and_checks": ["A model of a step in thermal atomic layer etching. Materials and reagents are varied systematically, so this pair needn't be a known or workable etch. Each value is the energy of its equation's right side less the left, so a large positive one is a very unfavourable step. What isn't in square brackets is a gas. Each gas is the one written molecule, though some would condense or form dimers, as those of Al and Ga do strongly. Plane-wave PAW DFT, with no zero-point terms. Learned potentials proposed the structures, r²SCAN+rVV10 converged them, and any other method is a single point on those. RPBE has no dispersion term, so can put a state that dispersion binds, as it does a large adsorbed molecule, far too high. This sort of step hasn't been checked against measurements on surfaces. With two or more ligands on the atom, one search alone can miss a far lower form. "], "members": [{"member": "1", "note": "[surface] + N₂H₄ → [vacancy] + ZrF₄(N₂H₄).", "r²SCAN+rVV10": 2.34, "HSE06-D3(BJ)": 2.07, "rev-vdW-DF2": 1.59, "RPBE": -0.01, "ωB97M-V": 2.41}, {"member": "2", "note": "[surface] + 2 N₂H₄ → [vacancy] + ZrF₄(N₂H₄)₂.", "r²SCAN+rVV10": 1.21, "HSE06-D3(BJ)": 1.05, "rev-vdW-DF2": 0.59, "RPBE": -0.57, "ωB97M-V": 1.3}], "agreement": {"margin": 0.03, "all methods but RPBE": {"on_each_member's_sign": {"agree": 2, "disagree": 0}, "on_each_pair's_order": {"agree": 1, "disagree": 0}}, "all methods": {"on_each_member's_sign": {"agree": 0, "disagree": 1, "too_close_to_tell": 1}, "on_each_pair's_order": {"agree": 1, "disagree": 0}}, "HSE06-D3(BJ) against r²SCAN+rVV10": {"on_each_member's_sign": {"agree": 2, "disagree": 0}, "on_each_pair's_order": {"agree": 1, "disagree": 0}, "mean_difference": -0.215, "mean_absolute_difference_as_percent_of_the_mean_size": 12.1, "mean_absolute_difference_in_changes_between_members_as_percent_of_their_mean_size": 9.7}, "rev-vdW-DF2 against r²SCAN+rVV10": {"on_each_member's_sign": {"agree": 2, "disagree": 0}, "on_each_pair's_order": {"agree": 1, "disagree": 0}, "mean_difference": -0.685, "mean_absolute_difference_as_percent_of_the_mean_size": 38.6, "mean_absolute_difference_in_changes_between_members_as_percent_of_their_mean_size": 11.5}, "ωB97M-V against r²SCAN+rVV10": {"on_each_member's_sign": {"agree": 2, "disagree": 0}, "on_each_pair's_order": {"agree": 1, "disagree": 0}, "mean_difference": 0.08, "mean_absolute_difference_as_percent_of_the_mean_size": 4.5, "mean_absolute_difference_in_changes_between_members_as_percent_of_their_mean_size": 1.8}, "RPBE against r²SCAN+rVV10": {"on_each_member's_sign": {"agree": 0, "disagree": 1, "too_close_to_tell": 1}, "on_each_pair's_order": {"agree": 1, "disagree": 0}, "mean_difference": -2.06, "mean_absolute_difference_as_percent_of_the_mean_size": 116.3, "mean_absolute_difference_in_changes_between_members_as_percent_of_their_mean_size": 50.4}}}, {"quantity": "the energy of the whole removal from the bulk crystal, in eV", "methods_and_checks": ["A model of a step in thermal atomic layer etching. Materials and reagents are varied systematically, so this pair needn't be a known or workable etch. Each value is the energy of its equation's right side less the left, so a large positive one is a very unfavourable step. What isn't in square brackets is a gas. Each gas is the one written molecule, though some would condense or form dimers, as those of Al and Ga do strongly. Plane-wave PAW DFT, with no zero-point terms. Learned potentials proposed the structures, r²SCAN+rVV10 converged them, and any other method is a single point on those. RPBE has no dispersion term, so can put a state that dispersion binds, as it does a large adsorbed molecule, far too high. This sort of step hasn't been checked against measurements on surfaces. With two or more ligands on the atom, one search alone can miss a far lower form. "], "members": [{"member": "1", "note": "[Zr's share of the crystal] + N₂H₄ → ZrF₄(N₂H₄).", "r²SCAN+rVV10": 1.48, "HSE06-D3(BJ)": 1.26, "rev-vdW-DF2": 0.92, "RPBE": -0.28, "ωB97M-V": 1.54}, {"member": "2", "note": "[Zr's share of the crystal] + 2 N₂H₄ → ZrF₄(N₂H₄)₂.", "r²SCAN+rVV10": 0.35, "HSE06-D3(BJ)": 0.23, "rev-vdW-DF2": -0.08, "RPBE": -0.85, "ωB97M-V": 0.43}], "agreement": {"margin": 0.03, "all methods but RPBE": {"on_each_member's_sign": {"agree": 1, "disagree": 1}, "on_each_pair's_order": {"agree": 1, "disagree": 0}}, "all methods": {"on_each_member's_sign": {"agree": 0, "disagree": 2}, "on_each_pair's_order": {"agree": 1, "disagree": 0}}, "HSE06-D3(BJ) against r²SCAN+rVV10": {"on_each_member's_sign": {"agree": 2, "disagree": 0}, "on_each_pair's_order": {"agree": 1, "disagree": 0}, "mean_difference": -0.17, "mean_absolute_difference_as_percent_of_the_mean_size": 18.6, "mean_absolute_difference_in_changes_between_members_as_percent_of_their_mean_size": 8.8}, "rev-vdW-DF2 against r²SCAN+rVV10": {"on_each_member's_sign": {"agree": 1, "disagree": 1}, "on_each_pair's_order": {"agree": 1, "disagree": 0}, "mean_difference": -0.495, "mean_absolute_difference_as_percent_of_the_mean_size": 54.1, "mean_absolute_difference_in_changes_between_members_as_percent_of_their_mean_size": 11.5}, "ωB97M-V against r²SCAN+rVV10": {"on_each_member's_sign": {"agree": 2, "disagree": 0}, "on_each_pair's_order": {"agree": 1, "disagree": 0}, "mean_difference": 0.07, "mean_absolute_difference_as_percent_of_the_mean_size": 7.7, "mean_absolute_difference_in_changes_between_members_as_percent_of_their_mean_size": 1.8}, "RPBE against r²SCAN+rVV10": {"on_each_member's_sign": {"agree": 0, "disagree": 2}, "on_each_pair's_order": {"agree": 1, "disagree": 0}, "mean_difference": -1.48, "mean_absolute_difference_as_percent_of_the_mean_size": 161.7, "mean_absolute_difference_in_changes_between_members_as_percent_of_their_mean_size": 49.6}}}]}